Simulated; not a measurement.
{"material": "F-43m GaAs(110) on Fm-3m Rb₂SnCl₆(110)", "family": "junctions of semiconductors and insulators", "design": {"substrate": "Rb2SnCl6", "film": "GaAs", "fit": 1}, "method": "One abrupt interface between two stoichiometric slabs in vacuum, at 0 K, with the film strained to the substrate. Indices are on the axes of each space group's standard setting. Each crystal was relaxed beforehand in r²SCAN+rVV10 in VASP. The learned potential PET-MAD ranked its faces and endings, and with D3 chose the arrangement, and but for magnetic metals and some other magnets set the film's thinning and inner displacements and each slab's far face, which DFT holds as they are. r²SCAN+rVV10 in our DFT code (PAW, 480 eV, dipole correction) relaxed up to 6 Å on each side of the interface, and the same atoms of each slab alone, for up to three pairs of endings. The values are those of the pair with the highest work of separation less the cost of its two cuts, which is the potential's less what the bare slabs gain in DFT. Band edges are those of the unstrained bulk crystals in HSE06, plus any spin–orbit shift from r²SCAN in VASP, lined up by the atoms' potentials in each slab's middle, and followed to the interface along any field there.", "check_against_measurements": {"summary": "The valence offsets were compared with published measurements on 103 pairs, whatever face was measured, and the conduction offsets on 40, many of them derived from measured gaps. They were 0.91 and 0.93 eV off (root mean square). Half of the valence offsets were within 0.38 eV, but 19 missed by over 1 eV, and the worst by 3.9 eV. Sorted afterwards, those with a face that is said to be made neutral by a partly filled plane, or with a warning of a field, did no better than predicting no change, and those with a gap of over 6 eV were about 1.2 eV off. The work and the dipole are unchecked. About a fifth of the library was added after this comparison: most of its magnets, ordered alloys and semimetals, every crystal of over 24 atoms, and those with Pr, Nd or a noble gas.", "properties": {"valence offset": {"bar": "missed, with a mean error in a change of 0.92 eV, against a bar of 0.35 and 1.76 for predicting no change", "least_change_taken_as_resolved": "0.95 eV"}, "conduction offset": {"bar": "missed, with a mean error in a change of 0.70 eV, against a bar of 0.35 and 1.42 for predicting no change", "least_change_taken_as_resolved": "0.95 eV"}}}, "known_limit": "Our DFT code often warns that a k-mesh, which is shifted off Γ, lacks the crystal's symmetry. For 107 bulk crystals with that warning, the HSE06 gaps were within 0.1 eV of VASP's. Its effect on the slabs is untested.", "warnings": ["Nothing tests how far the two crystals would react in time, or whether this interface could be grown. Other faces, endings or oxygen contents can give very different values."], "caution": "Some of these results are doubtful; see the notes after them.", "substrate": {"formula": "Rb2SnCl6", "space_group": "Fm-3m", "lattice_lengths_A": [10.023, 10.023, 10.023], "face": "(110)", "cells_in_the_ending": 1, "outer_planes_before_relaxing": "Cl₂, Rb₂SnCl₂ at 1.7 Å (the cut goes through a plane of Cl₄, and leaves it partly filled, with Cl₂)", "on_the_relaxed_bare_face": "each element's outermost atom lies at a depth of 0.0 Å for Cl, 1.6 Å for Sn and 1.8 Å for Rb", "hse06_gap_eV": 3.78, "r2scan_rvv10_gap_without_spin_orbit_coupling_eV": 2.93, "spin_orbit_coupling_included": true, "bare_ionisation_energy_eV": 8.23, "bare_electron_affinity_eV": 4.45}, "film": {"formula": "GaAs", "space_group": "F-43m", "lattice_lengths_A": [5.65, 5.65, 5.65], "face": "(110)", "cells_in_the_ending": 1, "outer_planes_before_relaxing": "GaAs, GaAs at 2.0 Å", "on_the_relaxed_bare_face": "each element's outermost atom lies at a depth of 0.0 Å for As and 0.7 Å for Ga", "note": "The lattice lengths are the unstrained crystal's, and the bare levels the strained film's.", "hse06_gap_eV": 1.31, "r2scan_rvv10_gap_without_spin_orbit_coupling_eV": 1.02, "spin_orbit_coupling_included": true, "bare_ionisation_energy_eV": 5.24, "bare_electron_affinity_eV": 3.93}, "fit": "3 cells of GaAs(110) on 1 of Rb₂SnCl₆(110), with [1-1-2] along [1-10], in 71.0 Å² and 126 atoms; the film is strained by +2.4% and +2.4% in the plane and −1.1% along its normal", "values": {"valence_offset_eV": 3.02, "conduction_offset_eV": 0.55, "work_of_separation_J_per_m2": 0.36, "shortest_distance_across_A": 2.25, "interface_dipole_eV": 0.03, "alignment": "staggered (type II), with the lower conduction edge in Rb₂SnCl₆ and the higher valence edge in GaAs"}, "standard_errors": {}, "definitions": {"valence_offset_eV": "The film's valence edge less the substrate's.", "conduction_offset_eV": "The film's conduction edge less the substrate's.", "work_of_separation_J_per_m2": "The energy to part the interface into two relaxed slabs, with the film still strained.", "shortest_distance_across_A": "The shortest distance between an atom of the substrate and one of the film.", "interface_dipole_eV": "How far joining raises the film's levels against the substrate's, from where a common vacuum level puts them."}, "search": ["the learned potential PET-MAD, with D3's dispersion, relaxed 32 placings, and has a work of separation of 0.35 J/m² for this one", "Rb₂SnCl₆ ends, before relaxing and in one cell of its face, in Cl₂, Rb₂SnCl₂ at 1.7 Å (the cut goes through a plane of Cl₄, and leaves it partly filled, with Cl₂)", "GaAs ends, before relaxing and in one cell of its face, in GaAs, GaAs at 2.0 Å"], "other_endings": [], "bonding": "shortest distance across 2.25 Å (As–Cl, the film's atom first); contacts within 1.17 times their covalent radii and 0.7 Å of both atoms' shortest: As–Cl 1.4 per nm² at 2.25 Å, Ga–Cl 2.8 per nm² at 2.25–2.31 Å, As–Rb 1.4 per nm² at 3.77 Å", "structure": {"cell_A": [[7.087, 0.0, 0.0], [0.0, 10.023, 0.0], [0.0, 0.0, 60.48]], "symbols": "Cl Cl Rb Rb Sn Cl Cl Cl Cl Cl Cl Rb Rb Sn Cl Cl Cl Cl Cl Cl Rb Rb Sn Cl Cl Cl Cl Cl Cl Rb Rb Sn Cl Cl Cl Cl Cl Cl Rb Rb Sn Cl Cl Cl Cl Cl Cl Rb Rb Sn Cl Cl Cl Cl Ga As Ga As Ga As Ga As Ga As Ga As Ga As Ga As Ga As Ga As Ga As Ga As Ga As Ga As Ga As Ga As Ga As Ga As Ga As Ga As Ga As Ga As Ga As Ga As Ga As Ga As Ga As Ga As Ga As Ga As Ga As Ga As Ga As Ga As Ga As Ga As", "substrate_atoms": 54, "positions_from_the_learned_potential_A": [[1.76, 5.02, 7.61], [5.32, 5.01, 7.62], [0.0, 7.34, 9.46], [7.09, 2.68, 9.46], [3.54, 5.01, 9.24], [3.54, 2.56, 9.32], [3.55, 7.46, 9.32], [5.23, 5.01, 11.05], [1.85, 5.01, 11.05], [5.38, 0.0, 11.1], [1.71, 10.02, 11.1], [3.54, 2.52, 12.85], [3.54, 7.5, 12.85], [0.0, 0.0, 12.86], [7.08, 7.58, 12.87], [0.0, 2.45, 12.87], [1.73, 10.02, 14.58], [5.36, 10.02, 14.58], [1.82, 5.01, 14.67], [5.27, 5.01, 14.67], [0.0, 7.52, 16.4], [0.0, 2.51, 16.4], [3.54, 5.01, 16.4], [3.54, 2.57, 16.4], [3.54, 7.45, 16.4], [5.27, 5.01, 18.13], [1.82, 5.01, 18.13], [5.36, 10.02, 18.22], [1.73, 10.02, 18.22], [3.54, 2.51, 19.94], [3.54, 7.52, 19.94], [0.0, 0.0, 19.94], [0.0, 7.58, 19.94], [0.0, 2.44, 19.94], [1.73, 0.0, 21.67], [5.36, 0.0, 21.67], [1.82, 5.01, 21.76], [5.27, 5.01, 21.76], [7.06, 7.54, 23.39], [7.08, 2.45, 23.49], [3.54, 5.07, 23.48], [3.54, 2.61, 23.52], [3.55, 7.49, 23.42], [5.24, 5.11, 25.28], [1.81, 5.12, 25.24], [5.21, 9.81, 25.5], [1.69, 9.74, 25.31], [3.5, 2.44, 26.77], [3.4, 7.51, 27.09], [0.02, 9.97, 27.19], [0.69, 6.88, 29.1], [0.09, 2.43, 26.85], [2.77, 0.2, 29.06], [5.91, 1.26, 29.77], [0.7, 4.5, 52.21], [5.64, 3.51, 52.87], [4.59, 4.27, 50.76], [2.25, 3.41, 50.68], [1.03, 4.28, 48.7], [5.76, 3.44, 48.72], [4.58, 4.27, 46.74], [2.24, 3.42, 46.74], [1.03, 4.27, 44.76], [5.78, 3.42, 44.76], [4.58, 4.27, 42.79], [2.24, 3.42, 42.79], [1.03, 4.27, 40.81], [5.78, 3.42, 40.81], [4.58, 4.27, 38.84], [2.24, 3.42, 38.84], [1.03, 4.27, 36.87], [5.78, 3.42, 36.87], [4.58, 4.29, 34.9], [2.22, 3.44, 34.87], [1.08, 4.27, 32.81], [5.8, 3.44, 32.94], [4.25, 4.46, 31.36], [2.11, 3.54, 30.68], [3.06, 7.84, 52.21], [0.92, 6.85, 52.87], [6.95, 7.61, 50.76], [4.61, 6.76, 50.68], [3.39, 7.62, 48.7], [1.04, 6.78, 48.72], [6.94, 7.61, 46.74], [4.6, 6.76, 46.74], [3.4, 7.61, 44.76], [1.05, 6.76, 44.76], [6.94, 7.61, 42.79], [4.6, 6.76, 42.79], [3.4, 7.61, 40.81], [1.05, 6.76, 40.81], [6.94, 7.61, 38.84], [4.6, 6.76, 38.84], [3.4, 7.61, 36.87], [1.05, 6.76, 36.87], [6.93, 7.58, 34.88], [4.57, 6.78, 34.86], [3.42, 7.58, 32.8], [1.06, 6.78, 32.9], [6.75, 7.48, 30.99], [4.42, 6.8, 30.69], [5.42, 1.16, 52.21], [3.28, 0.17, 52.87], [2.22, 0.92, 50.76], [6.97, 0.07, 50.68], [5.75, 0.94, 48.7], [3.4, 0.1, 48.72], [2.22, 0.93, 46.74], [6.96, 0.08, 46.74], [5.76, 0.93, 44.76], [3.42, 0.08, 44.76], [2.22, 0.93, 42.79], [6.96, 0.08, 42.79], [5.76, 0.93, 40.81], [3.42, 0.08, 40.81], [2.22, 0.93, 38.84], [6.96, 0.08, 38.84], [5.76, 0.93, 36.87], [3.42, 0.08, 36.87], [2.23, 0.95, 34.89], [6.99, 0.06, 34.95], [5.71, 0.96, 33.09], [3.42, 0.06, 32.92], [2.22, 1.14, 31.07], [7.02, 0.05, 31.26]], "relaxed_positions_A": [[1.76, 5.02, 7.61], [5.32, 5.01, 7.62], [0.0, 7.34, 9.46], [7.09, 2.68, 9.46], [3.54, 5.01, 9.24], [3.54, 2.56, 9.32], [3.55, 7.46, 9.32], [5.23, 5.01, 11.05], [1.85, 5.01, 11.05], [5.38, 0.0, 11.1], [1.71, 10.02, 11.1], [3.54, 2.52, 12.85], [3.54, 7.5, 12.85], [0.0, 0.0, 12.86], [7.08, 7.58, 12.87], [0.0, 2.45, 12.87], [1.73, 10.02, 14.58], [5.36, 10.02, 14.58], [1.82, 5.01, 14.67], [5.27, 5.01, 14.67], [0.0, 7.52, 16.4], [0.0, 2.51, 16.4], [3.54, 5.01, 16.4], [3.54, 2.57, 16.4], [3.54, 7.45, 16.4], [5.27, 5.01, 18.13], [1.82, 5.01, 18.13], [5.36, 10.02, 18.22], [1.73, 10.02, 18.22], [3.54, 2.51, 19.94], [3.54, 7.52, 19.94], [0.0, 0.0, 19.94], [0.0, 7.58, 19.94], [0.0, 2.44, 19.94], [1.73, 0.0, 21.67], [5.36, 0.0, 21.67], [1.82, 5.01, 21.76], [5.27, 5.01, 21.76], [7.06, 7.56, 23.42], [7.09, 2.42, 23.53], [3.54, 5.07, 23.48], [3.54, 2.62, 23.52], [3.55, 7.49, 23.41], [5.26, 5.1, 25.26], [1.81, 5.12, 25.24], [5.25, 9.83, 25.47], [1.72, 9.75, 25.33], [3.54, 2.44, 26.79], [3.44, 7.5, 27.11], [0.03, 9.98, 27.21], [0.67, 6.86, 29.06], [0.11, 2.44, 26.85], [2.76, 0.19, 29.01], [5.87, 1.28, 29.75], [0.69, 4.5, 52.18], [5.64, 3.51, 52.84], [4.58, 4.26, 50.73], [2.24, 3.41, 50.66], [1.02, 4.27, 48.67], [5.76, 3.43, 48.7], [4.57, 4.27, 46.71], [2.23, 3.42, 46.71], [1.03, 4.27, 44.74], [5.77, 3.42, 44.74], [4.57, 4.27, 42.76], [2.23, 3.42, 42.76], [1.03, 4.27, 40.79], [5.77, 3.42, 40.79], [4.57, 4.27, 38.81], [2.23, 3.42, 38.81], [1.03, 4.27, 36.84], [5.77, 3.42, 36.84], [4.57, 4.28, 34.87], [2.22, 3.44, 34.83], [1.09, 4.27, 32.78], [5.81, 3.42, 32.9], [4.25, 4.45, 31.34], [2.12, 3.53, 30.65], [3.05, 7.84, 52.18], [0.91, 6.85, 52.84], [6.94, 7.6, 50.73], [4.6, 6.75, 50.66], [3.38, 7.62, 48.67], [1.03, 6.77, 48.7], [6.94, 7.61, 46.71], [4.59, 6.76, 46.71], [3.39, 7.61, 44.74], [1.05, 6.76, 44.74], [6.94, 7.61, 42.76], [4.59, 6.76, 42.76], [3.39, 7.61, 40.79], [1.05, 6.76, 40.79], [6.94, 7.61, 38.81], [4.59, 6.76, 38.81], [3.39, 7.61, 36.84], [1.05, 6.76, 36.84], [6.93, 7.58, 34.86], [4.57, 6.77, 34.84], [3.42, 7.57, 32.78], [1.04, 6.78, 32.87], [6.74, 7.49, 30.96], [4.42, 6.79, 30.68], [5.42, 1.16, 52.18], [3.27, 0.17, 52.84], [2.22, 0.92, 50.73], [6.97, 0.07, 50.66], [5.75, 0.93, 48.67], [3.39, 0.09, 48.7], [2.21, 0.93, 46.71], [6.96, 0.08, 46.71], [5.75, 0.93, 44.74], [3.41, 0.08, 44.74], [2.21, 0.93, 42.76], [6.96, 0.08, 42.76], [5.75, 0.93, 40.79], [3.41, 0.08, 40.79], [2.21, 0.93, 38.81], [6.96, 0.08, 38.81], [5.75, 0.93, 36.84], [3.41, 0.08, 36.84], [2.22, 0.94, 34.86], [6.98, 0.05, 34.93], [5.71, 0.94, 33.06], [3.42, 0.05, 32.9], [2.21, 1.13, 31.05], [7.03, 0.03, 31.22]], "largest_force_eV_per_A": 0.045}, "notes_on_the_results": {"warnings": ["Rb₂SnCl₆'s bare levels, and so the dipole, are those of its partly filled plane, and may be far from a real surface's. So may the line-up, where the crystals hardly bond.", "The joined cell has rearranged, moving an atom of Cl in Rb₂SnCl₆ by 2.3 Å, and another search could end elsewhere.", "The crystals have begun to react or mix, and the values include that. These atoms have lost at least half of their shortest bonds to their own crystal, and are bonded to the other: 2 Cl of Rb₂SnCl₆ (from Sn to Ga)."]}, "run_times": ["structure search with the learned potential PET-MAD and D3 (126 atoms): 308 s on 16 vCPUs (AMD EPYC).", "r²SCAN+rVV10 potentials and edges of a bulk crystal in our DFT code, 2 runs (2 to 9 atoms): 9 to 10 s each on 16 vCPUs (AMD EPYC, Intel Xeon).", "HSE06 band edges of a bulk crystal in our DFT code, 2 runs (2 to 9 atoms): 7 to 11 s each on 16 vCPUs (AMD EPYC, Intel Xeon).", "r²SCAN+rVV10 relaxation of a slab in our DFT code, 3 runs (54 to 126 atoms): 33 to 313 s each on 16 vCPUs (AMD EPYC, Intel Xeon).", "r²SCAN+rVV10 single point of a slab in our DFT code, 3 runs (54 to 126 atoms): 27 to 124 s each on 16 vCPUs (AMD EPYC)."]}